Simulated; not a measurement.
{"material": "Fd-3m Bi₂Sn₂O₇(110) on C2/m SrBi₂O₄(100)", "family": "junctions of semiconductors and insulators", "design": {"substrate": "SrBi2O4", "film": "Bi2Sn2O7", "fit": 1}, "method": "One abrupt interface between two stoichiometric slabs in vacuum, at 0 K, with the film strained to the substrate. Indices are on the axes of each space group's standard setting. Each crystal was relaxed beforehand in r²SCAN+rVV10 in VASP. The learned potential PET-MAD ranked its faces and endings, and with D3 chose the arrangement, and but for magnetic metals and some other magnets set the film's thinning and inner displacements and each slab's far face, which DFT holds as they are. r²SCAN+rVV10 in our DFT code (PAW, 480 eV, dipole correction) relaxed up to 6 Å on each side of the interface, and the same atoms of each slab alone, for up to three pairs of endings. The values are those of the pair with the highest work of separation less the cost of its two cuts, which is the potential's less what the bare slabs gain in DFT. Band edges are those of the unstrained bulk crystals in HSE06, plus any spin–orbit shift, lined up by the atoms' potentials in each slab's middle, and followed to the interface along any field there. The spin–orbit shifts of SrBi₂O₄ and Bi₂Sn₂O₇ are HSE06's own, on that build. They're how far the whole zone's edges move, against the mean potential, when the coupling is turned on.", "check_against_measurements": {"summary": "The valence offsets were compared with published measurements on 103 pairs, whatever face was measured, and the conduction offsets on 40, many of them derived from measured gaps. They were 0.91 and 0.93 eV off (root mean square). Half of the valence offsets were within 0.38 eV, but 19 missed by over 1 eV, and the worst by 3.9 eV. Sorted afterwards, those with a face that is said to be made neutral by a partly filled plane, or with a warning of a field, did no better than predicting no change, and those with a gap of over 6 eV were about 1.2 eV off. The work and the dipole are unchecked. About a fifth of the library was added after this comparison: most of its magnets, ordered alloys and semimetals, every crystal of over 24 atoms, and those with Pr, Nd or a noble gas.", "properties": {"valence offset": {"bar": "missed, with a mean error in a change of 0.92 eV, against a bar of 0.35 and 1.76 for predicting no change", "least_change_taken_as_resolved": "0.95 eV"}, "conduction offset": {"bar": "missed, with a mean error in a change of 0.70 eV, against a bar of 0.35 and 1.42 for predicting no change", "least_change_taken_as_resolved": "0.95 eV"}}}, "known_limit": "Our DFT code often warns that a k-mesh, which is shifted off Γ, lacks the crystal's symmetry. For 107 bulk crystals with that warning, the HSE06 gaps were within 0.1 eV of VASP's. Its effect on the slabs is untested.", "warnings": ["Nothing tests how far the two crystals would react in time, or whether this interface could be grown. Other faces, endings or oxygen contents can give very different values."], "caution": "Some of these results are doubtful; see the notes after them.", "substrate": {"formula": "SrBi2O4", "space_group": "C2/m", "lattice_lengths_A": [19.207, 4.337, 6.036], "face": "(100)", "cells_in_the_ending": 1, "outer_planes_before_relaxing": "BiO₂, Bi at 0.4 Å, O at 1.9 Å, O at 2.5 Å", "on_the_relaxed_bare_face": "each element's outermost atom lies at a depth of 0.0 Å for Bi, 0.3 Å for O and 3.1 Å for Sr", "hse06_gap_eV": 3.5, "r2scan_rvv10_gap_without_spin_orbit_coupling_eV": 2.99, "spin_orbit_coupling_included": true, "bare_ionisation_energy_eV": 5.38, "bare_electron_affinity_eV": 1.89}, "film": {"formula": "Bi2Sn2O7", "space_group": "Fd-3m", "lattice_lengths_A": [10.61, 10.61, 10.61], "face": "(110)", "cells_in_the_ending": 1, "outer_planes_before_relaxing": "O₂, BiSn at 0.3 Å, O₂ at 0.7 Å, Bi₂Sn₂O₆ at 2.2 Å (the cut goes through a plane of O₄, and leaves it partly filled, with O₂)", "on_the_relaxed_bare_face": "each element's outermost atom lies at a depth of 0.0 Å for O, 0.3 Å for Bi and 0.6 Å for Sn", "note": "The lattice lengths are the unstrained crystal's, and the bare levels the strained film's.", "hse06_gap_eV": 3.37, "r2scan_rvv10_gap_without_spin_orbit_coupling_eV": 3.09, "spin_orbit_coupling_included": true, "bare_ionisation_energy_eV": 7.21, "bare_electron_affinity_eV": 3.84}, "fit": "1 cell of Bi₂Sn₂O₇(110) on 3 of SrBi₂O₄(100), with [1-10] along [011], in 78.5 Å² and 194 atoms; the film is strained by +0.1% and −1.5% in the plane and +1.6% along its normal", "values": {"valence_offset_eV": -0.62, "conduction_offset_eV": -0.75, "work_of_separation_J_per_m2": 0.49, "shortest_distance_across_A": 2.11, "interface_dipole_eV": 1.2, "alignment": "staggered (type II), with the lower conduction edge in Bi₂Sn₂O₇ and the higher valence edge in SrBi₂O₄"}, "standard_errors": {}, "definitions": {"valence_offset_eV": "The film's valence edge less the substrate's.", "conduction_offset_eV": "The film's conduction edge less the substrate's.", "work_of_separation_J_per_m2": "The energy to part the interface into two relaxed slabs, with the film still strained.", "shortest_distance_across_A": "The shortest distance between an atom of the substrate and one of the film.", "interface_dipole_eV": "How far joining raises the film's levels against the substrate's, from where a common vacuum level puts them."}, "search": ["the learned potential PET-MAD, with D3's dispersion, relaxed 32 placings, and has a work of separation of 0.46 J/m² for this one", "SrBi₂O₄ ends, before relaxing and in one cell of its face, in BiO₂, Bi at 0.4 Å, O at 1.9 Å, O at 2.5 Å", "Bi₂Sn₂O₇ ends, before relaxing and in one cell of its face, in O₂, BiSn at 0.3 Å, O₂ at 0.7 Å, Bi₂Sn₂O₆ at 2.2 Å (the cut goes through a plane of O₄, and leaves it partly filled, with O₂)"], "other_endings": [], "bonding": "shortest distance across 2.11 Å (Sn–O, the film's atom first); contacts within 1.17 times their covalent radii and 0.7 Å of both atoms' shortest: Sn–O 1.3 per nm² at 2.11 Å", "structure": {"cell_A": [[4.337, 6.036, 0.0], [-8.675, 6.036, 0.0], [0.0, 0.0, 51.84]], "symbols": "Bi O O Bi O O Sr Sr O O Bi O O Bi Bi O O Bi O O Sr Sr O O Bi O O Bi Bi O O Bi O O Sr Sr O O Bi O O Bi Bi O O Bi O O Sr Sr O O Bi O O Bi Bi O O Bi O O Sr Sr O O Bi O O Bi Bi O O Bi O O Sr Sr O O Bi O O Bi O O Bi Sn O O Bi Bi Sn Sn O O O O O O O O O O Bi Bi Sn Sn O O O O Bi Bi Sn Sn O O O O O O O O O O Bi Bi Sn Sn O O O O Bi Bi Sn Sn O O O O O O O O O O Bi Bi Sn Sn O O O O Bi Bi Sn Sn O O O O O O O O O O Bi Bi Sn Sn O O O O Bi Bi Sn Sn O O O O O O O O Bi Sn O O", "substrate_atoms": 84, "positions_from_the_learned_potential_A": [[-2.17, 9.14, 6.79], [-4.33, 9.77, 7.09], [-6.5, 5.21, 7.14], [-4.34, 11.93, 7.22], [-2.17, 8.42, 8.69], [-4.34, 5.84, 9.23], [-4.34, 9.46, 9.85], [-2.17, 6.59, 10.38], [-2.17, 10.22, 11.0], [-4.34, 7.63, 11.54], [-2.17, 10.15, 13.02], [-4.34, 10.83, 13.16], [-2.17, 6.28, 13.17], [-0.0, 6.93, 13.46], [-4.34, 9.82, 16.35], [-2.17, 10.47, 16.63], [-4.34, 11.95, 16.64], [-2.17, 6.6, 16.79], [-4.34, 3.08, 18.26], [-2.19, 6.56, 18.79], [-2.15, 10.12, 19.46], [-4.35, 7.29, 19.97], [-4.3, 10.83, 20.58], [-1.97, 8.25, 21.24], [-4.38, 4.75, 22.56], [-6.53, 5.45, 22.68], [-4.36, 6.92, 22.68], [-2.24, 7.54, 23.15], [2.17, 3.1, 6.79], [0.0, 3.73, 7.09], [2.17, 5.21, 7.14], [-0.0, 5.89, 7.22], [-6.5, 8.42, 8.69], [-4.34, 11.88, 9.23], [0.0, 3.43, 9.85], [-6.5, 6.59, 10.38], [2.17, 4.19, 11.0], [0.0, 1.6, 11.54], [2.17, 4.11, 13.02], [0.0, 4.8, 13.16], [-6.51, 6.28, 13.17], [-4.34, 6.93, 13.46], [0.0, 3.79, 16.35], [2.17, 4.43, 16.63], [0.0, 5.92, 16.64], [-6.51, 6.6, 16.79], [-4.34, 9.12, 18.26], [-6.5, 6.5, 18.8], [2.14, 4.13, 19.49], [-0.0, 1.2, 19.93], [-0.07, 4.98, 20.6], [-6.53, 8.33, 21.16], [-4.38, 10.83, 22.6], [2.13, 5.55, 22.4], [0.0, 0.92, 22.66], [-6.51, 7.56, 23.05], [-2.17, 3.1, 6.79], [-4.33, 3.73, 7.09], [-2.17, 5.21, 7.14], [-4.34, 5.89, 7.22], [-2.17, 2.38, 8.69], [0.0, 5.84, 9.23], [-4.34, 3.43, 9.85], [2.17, 6.59, 10.38], [-2.17, 4.19, 11.0], [0.0, 7.63, 11.54], [-2.17, 4.11, 13.02], [-4.34, 4.8, 13.16], [2.17, 6.28, 13.17], [-0.0, 0.89, 13.46], [-4.34, 3.79, 16.35], [-2.17, 4.43, 16.63], [-4.34, 5.92, 16.64], [2.17, 6.6, 16.79], [-0.0, 3.08, 18.26], [2.19, 6.49, 18.78], [-2.16, 4.15, 19.44], [0.01, 7.29, 19.89], [-4.34, 4.89, 20.55], [-2.26, 2.26, 21.03], [0.07, 4.69, 22.62], [-2.15, 5.41, 22.8], [0.01, 6.79, 23.49], [-2.08, 1.57, 22.97], [1.97, 6.8, 45.05], [-0.14, 4.6, 44.99], [-2.21, 4.0, 44.7], [0.04, 6.53, 44.5], [-2.0, 6.21, 44.26], [-0.25, 8.52, 44.29], [1.34, 3.27, 42.55], [2.99, 6.65, 43.22], [-3.12, 6.69, 42.66], [-0.99, 9.51, 42.71], [-1.58, 2.92, 42.99], [3.11, 4.41, 42.6], [-2.83, 8.66, 42.75], [-3.94, 4.9, 43.18], [0.88, 6.28, 42.65], [-6.73, 7.28, 42.76], [-1.83, 6.18, 41.17], [-4.35, 6.99, 41.09], [-6.23, 4.63, 41.27], [-0.08, 8.67, 41.11], [-4.19, 9.94, 40.85], [-1.85, 3.44, 40.67], [0.17, 6.63, 40.78], [-6.37, 6.63, 40.87], [2.1, 7.21, 40.39], [-8.28, 6.1, 40.4], [-6.65, 8.63, 40.49], [0.29, 4.64, 40.43], [-0.86, 9.47, 38.99], [-3.24, 6.6, 39.2], [3.4, 6.64, 38.91], [1.24, 3.63, 38.9], [-3.1, 8.88, 38.95], [-3.07, 4.31, 38.94], [-0.53, 2.59, 39.01], [3.01, 4.64, 39.03], [-5.62, 6.25, 38.91], [-0.48, 7.17, 38.91], [-8.37, 6.25, 37.31], [2.14, 7.01, 37.32], [0.3, 4.64, 37.37], [-6.6, 8.64, 37.32], [-2.07, 3.85, 36.86], [-4.01, 9.49, 36.86], [-6.35, 6.63, 37.02], [0.14, 6.64, 37.0], [-4.41, 7.18, 36.6], [-1.78, 6.1, 36.57], [-0.07, 8.64, 36.66], [-6.21, 4.65, 36.62], [1.31, 3.43, 35.17], [3.26, 6.6, 35.39], [-3.11, 6.64, 35.1], [-0.93, 9.67, 35.09], [-0.94, 2.85, 35.14], [-5.24, 10.34, 35.13], [-2.7, 8.63, 35.2], [-3.49, 4.64, 35.22], [0.89, 6.25, 35.1], [-6.99, 7.17, 35.1], [-1.86, 6.25, 33.5], [-4.36, 7.01, 33.51], [-6.21, 4.64, 33.56], [-0.1, 8.64, 33.51], [-4.24, 9.88, 33.04], [-1.84, 3.46, 33.04], [0.16, 6.63, 33.2], [-6.37, 6.64, 33.19], [2.1, 7.18, 32.79], [-8.29, 6.1, 32.76], [-6.58, 8.64, 32.85], [0.3, 4.65, 32.81], [-0.88, 9.44, 31.46], [-3.36, 6.65, 31.49], [3.42, 6.62, 31.25], [1.27, 3.64, 31.31], [-3.11, 8.89, 31.3], [-3.06, 4.26, 31.32], [-0.52, 2.59, 31.32], [3.02, 4.64, 31.37], [-5.64, 6.29, 31.23], [-0.48, 7.22, 31.3], [-8.26, 6.08, 29.78], [2.15, 7.14, 29.74], [0.29, 4.68, 29.84], [-6.68, 8.68, 29.69], [-1.85, 3.67, 29.48], [-3.98, 9.81, 29.11], [-6.36, 6.69, 29.26], [0.17, 6.68, 29.43], [-4.38, 7.15, 29.0], [-1.77, 6.04, 28.98], [-0.06, 8.7, 29.09], [-6.28, 4.72, 28.67], [1.31, 3.38, 27.62], [3.05, 6.65, 27.31], [-3.05, 6.68, 27.59], [-0.88, 9.51, 27.45], [-1.48, 3.03, 27.31], [-5.44, 10.41, 27.53], [-2.74, 8.66, 27.4], [-3.86, 4.92, 27.0], [0.87, 6.31, 27.55], [-6.91, 7.36, 27.39], [-1.88, 6.25, 25.98], [-0.14, 8.55, 25.87], [-2.12, 4.07, 25.58], [0.19, 6.56, 25.6], [2.22, 6.7, 25.34], [0.02, 4.53, 25.34]], "relaxed_positions_A": [[-2.17, 9.14, 6.79], [-4.33, 9.77, 7.09], [-6.5, 5.21, 7.14], [-4.34, 11.93, 7.22], [-2.17, 8.42, 8.69], [-4.34, 5.84, 9.23], [-4.34, 9.46, 9.85], [-2.17, 6.59, 10.38], [-2.17, 10.22, 11.0], [-4.34, 7.63, 11.54], [-2.17, 10.15, 13.02], [-4.34, 10.83, 13.16], [-2.17, 6.28, 13.17], [0.0, 6.93, 13.46], [-4.34, 9.82, 16.35], [-2.17, 10.47, 16.63], [-4.34, 11.95, 16.64], [-2.17, 6.6, 16.79], [-4.34, 3.08, 18.26], [-2.19, 6.57, 18.79], [-2.15, 10.12, 19.44], [-4.35, 7.29, 19.97], [-4.3, 10.82, 20.57], [-1.97, 8.25, 21.27], [-4.38, 4.74, 22.54], [-6.54, 5.43, 22.68], [-4.35, 6.92, 22.67], [-2.24, 7.52, 23.16], [2.17, 3.1, 6.79], [0.0, 3.73, 7.09], [2.17, 5.21, 7.14], [-0.0, 5.89, 7.22], [-6.5, 8.42, 8.69], [-4.34, 11.88, 9.23], [0.0, 3.43, 9.85], [-6.5, 6.59, 10.38], [2.17, 4.19, 11.0], [0.0, 1.6, 11.54], [2.17, 4.11, 13.02], [0.0, 4.8, 13.16], [-6.51, 6.28, 13.17], [-4.34, 6.93, 13.46], [0.0, 3.79, 16.35], [2.17, 4.43, 16.63], [0.0, 5.92, 16.64], [-6.51, 6.6, 16.79], [-4.34, 9.12, 18.26], [-6.5, 6.51, 18.8], [2.14, 4.13, 19.46], [-0.01, 1.2, 19.92], [-0.08, 4.98, 20.59], [-6.52, 8.35, 21.19], [-4.39, 10.84, 22.58], [2.13, 5.56, 22.39], [0.01, 0.92, 22.65], [-6.5, 7.54, 23.06], [-2.17, 3.1, 6.79], [-4.33, 3.73, 7.09], [-2.17, 5.21, 7.14], [-4.34, 5.89, 7.22], [-2.17, 2.38, 8.69], [0.0, 5.84, 9.23], [-4.34, 3.43, 9.85], [2.17, 6.59, 10.38], [-2.17, 4.19, 11.0], [0.0, 7.63, 11.54], [-2.17, 4.11, 13.02], [-4.34, 4.8, 13.16], [2.17, 6.28, 13.17], [0.0, 0.89, 13.46], [-4.34, 3.79, 16.35], [-2.17, 4.43, 16.63], [-4.34, 5.92, 16.64], [2.17, 6.6, 16.79], [0.0, 3.08, 18.26], [2.19, 6.49, 18.78], [-2.17, 4.15, 19.42], [0.02, 7.29, 19.88], [-4.34, 4.88, 20.54], [-2.27, 2.28, 21.03], [0.07, 4.68, 22.6], [-2.15, 5.39, 22.85], [0.01, 6.78, 23.51], [-2.08, 1.58, 22.97], [1.97, 6.8, 45.04], [-0.14, 4.6, 44.99], [-2.21, 3.99, 44.69], [0.04, 6.52, 44.5], [-2.01, 6.2, 44.25], [-0.26, 8.51, 44.29], [1.33, 3.27, 42.55], [2.99, 6.64, 43.21], [-3.12, 6.68, 42.66], [-0.99, 9.5, 42.71], [-1.58, 2.92, 42.99], [3.11, 4.41, 42.6], [-2.83, 8.66, 42.74], [-3.95, 4.89, 43.17], [0.88, 6.28, 42.65], [-6.74, 7.28, 42.76], [-1.83, 6.18, 41.17], [-4.36, 6.99, 41.09], [-6.23, 4.62, 41.27], [-0.08, 8.66, 41.1], [-4.2, 9.94, 40.85], [-1.86, 3.44, 40.67], [0.16, 6.62, 40.78], [-6.37, 6.62, 40.87], [2.09, 7.2, 40.39], [-8.28, 6.1, 40.4], [-6.65, 8.63, 40.49], [0.29, 4.64, 40.43], [-0.86, 9.46, 38.98], [-3.25, 6.6, 39.2], [3.39, 6.63, 38.91], [1.24, 3.62, 38.9], [-3.11, 8.88, 38.95], [-3.07, 4.3, 38.94], [-0.54, 2.59, 39.01], [3.01, 4.63, 39.03], [-5.62, 6.24, 38.91], [-0.49, 7.16, 38.91], [-8.37, 6.25, 37.31], [2.14, 7.0, 37.32], [0.3, 4.63, 37.37], [-6.61, 8.63, 37.32], [-2.07, 3.84, 36.85], [-4.01, 9.49, 36.85], [-6.35, 6.62, 37.01], [0.14, 6.64, 37.0], [-4.41, 7.17, 36.6], [-1.79, 6.09, 36.57], [-0.07, 8.63, 36.66], [-6.21, 4.64, 36.62], [1.31, 3.43, 35.17], [3.26, 6.6, 35.39], [-3.11, 6.63, 35.1], [-0.93, 9.66, 35.09], [-0.94, 2.84, 35.14], [-5.24, 10.34, 35.13], [-2.7, 8.62, 35.2], [-3.5, 4.63, 35.22], [0.89, 6.24, 35.1], [-6.99, 7.16, 35.09], [-1.87, 6.25, 33.5], [-4.37, 7.0, 33.51], [-6.21, 4.63, 33.56], [-0.1, 8.63, 33.51], [-4.24, 9.88, 33.04], [-1.84, 3.45, 33.04], [0.15, 6.62, 33.2], [-6.37, 6.64, 33.19], [2.09, 7.17, 32.78], [-8.29, 6.09, 32.76], [-6.58, 8.63, 32.85], [0.29, 4.64, 32.8], [-0.88, 9.44, 31.44], [-3.37, 6.65, 31.47], [3.42, 6.61, 31.25], [1.27, 3.63, 31.31], [-3.13, 8.89, 31.31], [-3.08, 4.26, 31.33], [-0.52, 2.58, 31.33], [3.01, 4.64, 31.38], [-5.64, 6.29, 31.24], [-0.48, 7.22, 31.3], [-8.25, 6.08, 29.79], [2.14, 7.14, 29.76], [0.28, 4.68, 29.85], [-6.69, 8.66, 29.7], [-1.84, 3.67, 29.48], [-3.99, 9.81, 29.1], [-6.36, 6.68, 29.26], [0.17, 6.67, 29.44], [-4.37, 7.12, 29.03], [-1.76, 6.03, 28.99], [-0.07, 8.69, 29.09], [-6.29, 4.72, 28.66], [1.34, 3.38, 27.61], [3.06, 6.65, 27.31], [-3.05, 6.67, 27.6], [-0.88, 9.51, 27.46], [-1.46, 3.01, 27.34], [-5.41, 10.4, 27.49], [-2.74, 8.64, 27.41], [-3.86, 4.91, 27.02], [0.88, 6.31, 27.56], [-6.89, 7.36, 27.39], [-1.86, 6.24, 26.0], [-0.12, 8.54, 25.9], [-2.08, 4.06, 25.59], [0.21, 6.55, 25.6], [2.24, 6.69, 25.36], [0.06, 4.52, 25.39]], "largest_force_eV_per_A": 0.078}, "notes_on_the_results": {"warnings": ["Bi₂Sn₂O₇'s bare levels, and so the dipole, are those of its partly filled plane, and may be far from a real surface's. So may the line-up, where the crystals hardly bond.", "In the joined cell, through much of the slab of Bi₂Sn₂O₇, some distances between neighbours have changed by about 0.4 Å beyond any strain, so it may no longer have the structure that is named.", "The comparison with measurements had no search of the whole zone, and took every spin–orbit shift from r²SCAN, so it doesn't test how the edges of SrBi₂O₄ and Bi₂Sn₂O₇ are found here."]}, "run_times": ["structure search with the learned potential PET-MAD and D3 (194 atoms): 740 s on 16 vCPUs (AMD EPYC).", "r²SCAN+rVV10 potentials and edges of a bulk crystal in our DFT code, 2 runs (14 to 22 atoms): 9 to 18 s each on 16 vCPUs (AMD EPYC).", "HSE06 band edges of a bulk crystal in our DFT code (14 atoms): 13 s on 16 vCPUs (AMD EPYC).", "HSE06 band edges of a bulk crystal in our DFT code (22 atoms): 12 s on 60 vCPUs (AMD EPYC).", "r²SCAN+rVV10 relaxation of a slab in our DFT code, 3 runs (84 to 194 atoms): 159 to 399 s each on 16 vCPUs (Intel Xeon).", "r²SCAN+rVV10 single point of a slab in our DFT code, 3 runs (84 to 194 atoms): 85 to 275 s each on 16 vCPUs (Intel Xeon).", "HSE06 band edges of SrBi₂O₄, at listed points and over the zone, in our DFT code (14 atoms): 15 s on 16 vCPUs (AMD EPYC).", "HSE06 band edges of SrBi₂O₄ over the zone, without and with spin–orbit coupling, each started from r²SCAN, in our DFT code (14 atoms): 300 s on 16 vCPUs (Intel Xeon).", "HSE06 band edges of Bi₂Sn₂O₇, at listed points and over the zone, in our DFT code (22 atoms): 24 s on 16 vCPUs (AMD EPYC).", "HSE06 band edges of Bi₂Sn₂O₇ over the zone, without and with spin–orbit coupling, each started from r²SCAN, in our DFT code (22 atoms): 488 s on 16 vCPUs (Intel Xeon)."]}